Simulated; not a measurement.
{"material": "P-3m1 CaCd₂Sb₂(0001) on P6₃/mmc InSe(0001)", "family": "junctions of semiconductors and insulators", "design": {"substrate": "InSe", "film": "CaCd2Sb2", "fit": 1}, "method": "One abrupt interface between two stoichiometric slabs in vacuum, at 0 K, with the film strained to the substrate. Indices are on the axes of each space group's standard setting. Each crystal was relaxed beforehand in r²SCAN+rVV10 in VASP. The learned potential PET-MAD ranked its faces and endings, and with D3 chose the arrangement, and but for magnetic metals and some other magnets set the film's thinning and inner displacements and each slab's far face, which DFT holds as they are. r²SCAN+rVV10 in our DFT code (PAW, 480 eV, dipole correction) relaxed up to 6 Å on each side of the interface, and the same atoms of each slab alone, for up to three pairs of endings. The values are those of the pair with the highest work of separation less the cost of its two cuts, which is the potential's less what the bare slabs gain in DFT. Band edges are those of the unstrained bulk crystals in HSE06, plus any spin–orbit shift from r²SCAN in VASP, lined up by the atoms' potentials in each slab's middle, and followed to the interface along any field there.", "check_against_measurements": {"summary": "The valence offsets were compared with published measurements on 103 pairs, whatever face was measured, and the conduction offsets on 40, many of them derived from measured gaps. They were 0.91 and 0.93 eV off (root mean square). Half of the valence offsets were within 0.38 eV, but 19 missed by over 1 eV, and the worst by 3.9 eV. Sorted afterwards, those with a face that is said to be made neutral by a partly filled plane, or with a warning of a field, did no better than predicting no change, and those with a gap of over 6 eV were about 1.2 eV off. The work and the dipole are unchecked. About a fifth of the library was added after this comparison: most of its magnets, ordered alloys and semimetals, every crystal of over 24 atoms, and those with Pr, Nd or a noble gas.", "properties": {"valence offset": {"bar": "missed, with a mean error in a change of 0.92 eV, against a bar of 0.35 and 1.76 for predicting no change", "least_change_taken_as_resolved": "0.95 eV"}, "conduction offset": {"bar": "missed, with a mean error in a change of 0.70 eV, against a bar of 0.35 and 1.42 for predicting no change", "least_change_taken_as_resolved": "0.95 eV"}}}, "warnings": ["Nothing tests how far the two crystals would react in time, or whether this interface could be grown. Other faces, endings or oxygen contents can give very different values."], "caution": "Some of these results are doubtful; see the notes after them.", "substrate": {"formula": "InSe", "space_group": "P6_3/mmc", "lattice_lengths_A": [4.026, 4.026, 16.911], "face": "(0001)", "cells_in_the_ending": 1, "outer_planes_before_relaxing": "Se, In at 1.3 Å", "on_the_relaxed_bare_face": "each element's outermost atom lies at a depth of 0.0 Å for Se and 1.3 Å for In", "hse06_gap_eV": 1.12, "r2scan_rvv10_gap_without_spin_orbit_coupling_eV": 0.81, "spin_orbit_coupling_included": true, "bare_ionisation_energy_eV": 5.69, "bare_electron_affinity_eV": 4.57}, "film": {"formula": "CaCd2Sb2", "space_group": "P-3m1", "lattice_lengths_A": [4.666, 4.666, 7.579], "face": "(0001)", "cells_in_the_ending": 1, "outer_planes_before_relaxing": "Cd, Sb at 1.0 Å, Ca at 2.8 Å", "on_the_relaxed_bare_face": "each element's outermost atom lies at a depth of 0.0 Å for Cd, 0.6 Å for Sb and 2.5 Å for Ca", "note": "The lattice lengths are the unstrained crystal's, and the bare levels the strained film's.", "hse06_gap_eV": 0.58, "r2scan_rvv10_gap_without_spin_orbit_coupling_eV": 0.54, "spin_orbit_coupling_included": true, "bare_ionisation_energy_eV": 4.03, "bare_electron_affinity_eV": 3.46}, "fit": "3 cells of CaCd₂Sb₂(0001) on 4 of InSe(0001), with [01-10] along [11-20], in 56.1 Å² and 93 atoms; the film is strained by −0.4% and −0.4% in the plane and +0.4% along its normal", "values": {"valence_offset_eV": 1.61, "conduction_offset_eV": 1.07, "work_of_separation_J_per_m2": 0.32, "shortest_distance_across_A": 3.19, "interface_dipole_eV": -0.05, "alignment": "a broken gap (type III), with the lower conduction edge in InSe and the higher valence edge in CaCd₂Sb₂"}, "standard_errors": {"valence_offset_eV": 0.2, "conduction_offset_eV": 0.2, "interface_dipole_eV": 0.2}, "definitions": {"valence_offset_eV": "The film's valence edge less the substrate's.", "conduction_offset_eV": "The film's conduction edge less the substrate's.", "work_of_separation_J_per_m2": "The energy to part the interface into two relaxed slabs, with the film still strained.", "shortest_distance_across_A": "The shortest distance between an atom of the substrate and one of the film.", "interface_dipole_eV": "How far joining raises the film's levels against the substrate's, from where a common vacuum level puts them.", "standard_errors": "Rough allowances for tied endings, a field in a slab, charge in r²SCAN's bands or a semimetal's gap on the k-mesh. They aren't statistical, and leave out the method's own error."}, "search": ["the learned potential PET-MAD, with D3's dispersion, relaxed 32 placings, and has a work of separation of 0.38 J/m² for this one", "InSe ends, before relaxing and in one cell of its face, in Se, In at 1.3 Å", "CaCd₂Sb₂ ends, before relaxing and in one cell of its face, in Cd, Sb at 1.0 Å, Ca at 2.8 Å"], "other_endings": [], "bonding": "shortest distance across 3.19 Å (Cd–Se, the film's atom first); contacts within 1.17 times their covalent radii and 0.7 Å of both atoms' shortest: none", "structure": {"cell_A": [[8.051, 0.0, 0.0], [-4.026, 6.973, 0.0], [0.0, 0.0, 60.48]], "symbols": "Se In In Se Se In In Se Se In In Se Se In In Se Se In In Se Se In In Se Se In In Se Se In In Se Se In In Se Se In In Se Se In In Se Se In In Se Cd Sb Ca Sb Cd Cd Sb Ca Sb Cd Cd Sb Ca Sb Cd Cd Sb Ca Sb Cd Cd Sb Ca Sb Cd Cd Sb Ca Sb Cd Cd Sb Ca Sb Cd Cd Sb Ca Sb Cd Cd Sb Ca Sb Cd", "substrate_atoms": 48, "positions_from_the_learned_potential_A": [[0.01, 2.33, 7.53], [2.02, 1.17, 8.8], [2.01, 1.16, 11.59], [0.0, 2.32, 12.86], [2.01, 1.16, 15.99], [0.0, 2.32, 17.26], [0.0, 2.32, 20.05], [2.01, 1.16, 21.32], [0.0, 2.32, 24.45], [2.01, 1.16, 25.7], [2.02, 1.15, 28.49], [0.05, 2.38, 29.79], [-2.01, 5.82, 7.53], [0.01, 4.66, 8.8], [0.0, 4.65, 11.59], [-2.01, 5.81, 12.86], [0.0, 4.65, 15.99], [-2.01, 5.81, 17.26], [-2.01, 5.81, 20.05], [0.0, 4.65, 21.32], [-2.01, 5.81, 24.45], [-0.0, 4.66, 25.7], [0.01, 4.7, 28.5], [-2.09, 5.8, 29.79], [4.03, 2.33, 7.53], [6.04, 1.17, 8.8], [6.04, 1.16, 11.59], [4.03, 2.32, 12.86], [6.04, 1.16, 15.99], [4.03, 2.32, 17.26], [4.03, 2.32, 20.05], [6.04, 1.16, 21.32], [4.03, 2.32, 24.45], [6.05, 1.16, 25.7], [6.1, 1.12, 28.5], [4.08, 2.23, 29.79], [2.02, 5.82, 7.53], [4.03, 4.66, 8.8], [4.03, 4.65, 11.59], [2.01, 5.81, 12.86], [4.03, 4.65, 15.99], [2.01, 5.81, 17.26], [2.01, 5.81, 20.05], [4.03, 4.65, 21.32], [2.01, 5.81, 24.45], [4.02, 4.64, 25.7], [3.98, 4.6, 28.5], [2.02, 5.8, 29.85], [3.42, 3.44, 52.95], [4.76, 1.12, 52.4], [-1.94, 3.44, 50.43], [3.42, 3.44, 48.65], [4.77, 1.12, 47.63], [3.42, 3.44, 45.67], [4.77, 1.12, 44.65], [-1.94, 3.44, 42.85], [3.42, 3.44, 41.05], [4.77, 1.12, 40.03], [3.42, 3.44, 38.06], [4.76, 1.13, 37.08], [-1.95, 3.44, 35.23], [3.39, 3.49, 33.41], [4.73, 1.16, 32.64], [-0.61, 5.76, 52.95], [0.73, 3.44, 52.4], [2.08, 5.77, 50.43], [-0.6, 5.77, 48.65], [0.74, 3.44, 47.63], [-0.6, 5.77, 45.67], [0.74, 3.44, 44.65], [2.08, 5.77, 42.85], [-0.6, 5.77, 41.05], [0.74, 3.44, 40.03], [-0.6, 5.77, 38.06], [0.73, 3.43, 37.08], [2.08, 5.76, 35.3], [-0.56, 5.76, 33.41], [0.71, 3.4, 32.61], [-0.61, 1.12, 52.95], [-3.29, 5.77, 52.4], [2.08, 1.12, 50.43], [-0.6, 1.12, 48.65], [-3.29, 5.77, 47.63], [-0.6, 1.12, 45.67], [-3.28, 5.77, 44.65], [2.08, 1.12, 42.85], [-0.6, 1.12, 41.05], [-3.29, 5.77, 40.03], [-0.6, 1.12, 38.06], [-3.28, 5.77, 37.08], [2.08, 1.12, 35.22], [7.42, 1.07, 33.42], [-3.24, 5.77, 32.6]], "relaxed_positions_A": [[0.01, 2.33, 7.53], [2.02, 1.17, 8.8], [2.01, 1.16, 11.59], [0.0, 2.32, 12.86], [2.01, 1.16, 15.99], [0.0, 2.32, 17.26], [0.0, 2.32, 20.05], [2.01, 1.16, 21.32], [0.0, 2.32, 24.45], [2.01, 1.16, 25.7], [2.02, 1.15, 28.49], [0.03, 2.35, 29.76], [-2.01, 5.82, 7.53], [0.01, 4.66, 8.8], [0.0, 4.65, 11.59], [-2.01, 5.81, 12.86], [0.0, 4.65, 15.99], [-2.01, 5.81, 17.26], [-2.01, 5.81, 20.05], [0.0, 4.65, 21.32], [-2.01, 5.81, 24.45], [-0.0, 4.66, 25.71], [0.02, 4.67, 28.5], [-2.05, 5.8, 29.76], [4.03, 2.33, 7.53], [6.04, 1.17, 8.8], [6.04, 1.16, 11.59], [4.03, 2.32, 12.86], [6.04, 1.16, 15.99], [4.03, 2.32, 17.26], [4.03, 2.32, 20.05], [6.04, 1.16, 21.32], [4.03, 2.32, 24.45], [6.04, 1.16, 25.7], [6.07, 1.14, 28.49], [4.06, 2.28, 29.76], [2.02, 5.82, 7.53], [4.03, 4.66, 8.8], [4.03, 4.65, 11.59], [2.01, 5.81, 12.86], [4.03, 4.65, 15.99], [2.01, 5.81, 17.26], [2.01, 5.81, 20.05], [4.03, 4.65, 21.32], [2.01, 5.81, 24.45], [4.02, 4.64, 25.71], [4.0, 4.63, 28.49], [2.02, 5.81, 29.81], [3.42, 3.45, 53.01], [4.76, 1.13, 52.45], [-1.94, 3.45, 50.48], [3.42, 3.45, 48.7], [4.77, 1.12, 47.68], [3.42, 3.45, 45.72], [4.77, 1.13, 44.7], [-1.94, 3.45, 42.9], [3.42, 3.45, 41.1], [4.77, 1.12, 40.08], [3.42, 3.45, 38.12], [4.76, 1.12, 37.11], [-1.95, 3.44, 35.3], [3.4, 3.48, 33.42], [4.74, 1.14, 32.73], [-0.61, 5.77, 53.01], [0.73, 3.45, 52.45], [2.08, 5.77, 50.48], [-0.6, 5.77, 48.7], [0.74, 3.45, 47.68], [-0.6, 5.77, 45.72], [0.74, 3.45, 44.7], [2.08, 5.77, 42.9], [-0.6, 5.77, 41.1], [0.74, 3.45, 40.08], [-0.6, 5.77, 38.12], [0.73, 3.44, 37.11], [2.08, 5.77, 35.34], [-0.57, 5.77, 33.42], [0.72, 3.41, 32.72], [-0.61, 1.12, 53.01], [-3.29, 5.77, 52.45], [2.08, 1.12, 50.48], [-0.6, 1.12, 48.7], [-3.29, 5.77, 47.68], [-0.6, 1.13, 45.72], [-3.28, 5.77, 44.7], [2.08, 1.12, 42.9], [-0.6, 1.12, 41.1], [-3.29, 5.77, 40.08], [-0.6, 1.13, 38.12], [-3.28, 5.77, 37.11], [2.08, 1.12, 35.29], [7.43, 1.09, 33.42], [-3.26, 5.77, 32.71]], "largest_force_eV_per_A": 0.014}, "notes_on_the_results": {"warnings": ["In r²SCAN's narrower gaps the two crystals' bands overlap, so charge that passes between them may make the offsets too small."]}, "run_times": ["structure search with the learned potential PET-MAD and D3 (93 atoms): 87 s on 16 vCPUs (Intel Xeon).", "r²SCAN+rVV10 potentials and edges of a bulk crystal in our DFT code, 2 runs (5 to 8 atoms): 4 to 8 s each on 16 vCPUs (AMD EPYC, Intel Xeon).", "HSE06 band edges of a bulk crystal in our DFT code, 2 runs (5 to 8 atoms): 7 to 14 s each on 16 vCPUs (AMD EPYC, Intel Xeon).", "r²SCAN+rVV10 relaxation of a slab in our DFT code, 3 runs (45 to 93 atoms): 36 to 244 s each on 16 vCPUs (AMD EPYC, Intel Xeon).", "r²SCAN+rVV10 single point of a slab in our DFT code, 3 runs (45 to 93 atoms): 47 to 316 s each on 16 vCPUs (AMD EPYC)."]}